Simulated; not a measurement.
{"material": "perovskite BaTiO₃ with 2 Pb for Ba in 8 formula units, with its cations in a quasi-random order, stress-free", "wanted": "its energy against competing phases", "series": ["perovskite BaTiO₃ with 2 M for Ba in 8 formula units, with its cations in a quasi-random order, stress-free: M changes", "perovskite ATiO₃ with 2 Pb for A in 8 formula units, with its cations in a quasi-random order, stress-free: A changes", "perovskite BaTiO₃ with n times 1 Pb for Ba, with its cations in a quasi-random order, stress-free: the share changes"], "method": "Plane-wave PAW DFT in VASP 6.6.1 (a patched build, r10), at 0 K and without spin, in a neutral periodic cell, Ba₆Pb₂Ti₈O₂₄. It has a cutoff of 600 eV, mostly the GW potentials, a correction for Pulay stress, and 8 k-points, moved a quarter of a step off Γ. Its cations' order is the one in that cell whose pair correlations are nearest to a random alloy's. The learned potential PET-MAD searched for distortions from 34 shaken starts, and PBEsol relaxed its lowest minimum. As the cell repeats, its added Pb atoms form endless rows of sites under 4 Å apart. Each functional relaxed the atoms and the lattice itself, and went on downhill wherever a vibration at Γ was unstable, alone or with a strain, whose stiffness was taken from the learned potential. So only distortions with this cell's period were tried. Each other phase has its own search and relaxations, in a cell and on a k-mesh of its own. HSE06's energies are for the r²SCAN+rVV10 structures, as PBEsol's on a fine k-mesh plus the hybrid's change from it on a coarse one.", "definitions": "A formula unit is that of the undoped host, BaTiO₃, with its share of any added or missing atoms. Energies have no zero-point or thermal part, and no surfaces. A cell's framework is the bonds of the cations on Ti's sites, up to 1.3 times each one's mean length. The cell counts as its phase while it keeps most of the ideal framework's bonds, gains few others, and keeps roughly its shape, so it may be tilted, distorted, or rebuilt around a dopant. Coordinations are Hoppe's effective ones. Other compounds of these elements, which weren't tried, may lie lower.", "known_errors": ["These energies have no check against measurements for such oxides.", "In four cases, finer k-meshes moved these energies by up to 1.5 meV per formula unit (6% of that difference), and HSE06's by up to 4 meV (1% of that one).", "A doped cell is one arrangement, and not an average over them. So the arrangement, and the cell's shape, can decide the sign of a change, and of a trend with the share.", "The learned potential slightly favours polar forms. Of the first 135 cells that were searched again from another seed, two ended lower, by 1 and 4 meV per formula unit. "], "a_formula_unit_could_split_into": {"perovskite BaTiO₃": 0.75, "perovskite PbTiO₃": 0.25}, "its energy over the compounds into which it could split, in meV per formula unit": {"r²SCAN+rVV10": 16.0, "PBEsol": 12.7, "LDA": 9.2, "HSE06": 27.3, "methods_agree_on_the_sign": "yes"}, "each_phase_in_r²SCAN+rVV10": {"perovskite": {"space_group": "Cm", "a_b_c_A": [3.962, 3.962, 4.057], "volume_per_formula_unit_A3": 63.69, "mean_bond_A_and_coordination": {"Pb": [2.714, 9.6], "Ba": [2.822, 11.8], "Ti": [1.948, 5.2]}, "framework's_bonds": {"ideal": 48, "lost": 0, "new": 0}, "largest_shift_from_an_ideal_site_A": 0.36, "HSE06_gap_eV": 3.64}, "perovskite BaTiO₃": {"space_group": "R3m", "a_b_c_A": [4.005, 4.005, 4.007], "volume_per_formula_unit_A3": 64.27, "mean_bond_A_and_coordination": {"Ba": [2.829, 11.9], "Ti": [1.952, 5.1]}, "framework's_bonds": {"ideal": 24, "lost": 0, "new": 0}, "largest_shift_from_an_ideal_site_A": 0.19, "HSE06_gap_eV": 3.87}, "perovskite PbTiO₃": {"space_group": "P4mm", "a_b_c_A": [3.875, 3.875, 4.217], "volume_per_formula_unit_A3": 63.33, "mean_bond_A_and_coordination": {"Pb": [2.623, 7.9], "Ti": [1.91, 4.7]}, "framework's_bonds": {"ideal": 24, "lost": 0, "new": 0}, "largest_shift_from_an_ideal_site_A": 0.51, "HSE06_gap_eV": 2.97}}, "run_times": ["a search with the learned potential PET-MAD, 3 runs (20 to 40 atoms): 76 to 308 s each on 16 vCPUs (AMD EPYC).", "PBEsol relaxation in VASP, 2 runs (40 atoms): 987 to 1,066 s each on 32 vCPUs (AMD EPYC).", "PBEsol forces on displaced atoms in VASP, 4 runs (40 atoms): 1,743 to 2,761 s each on 32 vCPUs (AMD EPYC, Intel Xeon).", "r²SCAN+rVV10 relaxation in VASP, 2 runs (40 atoms): 1,301 to 1,573 s each on 32 vCPUs (AMD EPYC).", "PBEsol permittivity and Born charges by perturbation theory in VASP, 2 runs (40 atoms): 2,256 to 2,283 s each on 32 vCPUs (AMD EPYC).", "r²SCAN+rVV10 forces on displaced atoms in VASP, 4 runs (40 atoms): 924 to 1,725 s each on 32 vCPUs (AMD EPYC, Intel Xeon).", "r²SCAN+rVV10 relaxation under constant forces in VASP, 5 runs (40 atoms): 954 to 2,606 s each on 32 vCPUs (AMD EPYC).", "r²SCAN+rVV10 levels on a fine mesh in VASP (40 atoms): 1,027 s on 32 vCPUs (AMD EPYC).", "PBEsol relaxation under constant forces in VASP, 2 runs (40 atoms): 524 to 1,061 s each on 32 vCPUs (AMD EPYC).", "PBEsol levels on a fine mesh in VASP, 2 runs (40 atoms): 389 to 530 s each on 32 vCPUs (AMD EPYC, Intel Xeon).", "LDA relaxation in VASP (40 atoms): 492 s on 32 vCPUs (Intel Xeon).", "LDA forces on displaced atoms in VASP (40 atoms): 1,430 s on 32 vCPUs (AMD EPYC).", "LDA permittivity and Born charges by perturbation theory in VASP (40 atoms): 2,930 s on 32 vCPUs (Intel Xeon).", "LDA relaxation under constant forces in VASP, 3 runs (40 atoms): 289 to 1,205 s each on 32 vCPUs (AMD EPYC).", "LDA levels on a fine mesh in VASP (40 atoms): 580 s on 32 vCPUs (AMD EPYC).", "HSE06 single point in VASP, 3 runs (20 to 40 atoms): 410 to 1,644 s each on 32 vCPUs (AMD EPYC, Intel Xeon).", "dielectric-dependent hybrid single point in VASP (40 atoms): 1,422 s on 32 vCPUs (AMD EPYC).", "PBEsol relaxation in VASP, 6 runs (20 atoms): 95 to 377 s each on 16 vCPUs (AMD EPYC, Intel Xeon).", "PBEsol forces on displaced atoms in VASP, 3 runs (20 atoms): 767 to 895 s each on 16 vCPUs (AMD EPYC).", "r²SCAN+rVV10 relaxation in VASP, 2 runs (20 atoms): 628 to 903 s each on 16 vCPUs (AMD EPYC).", "PBEsol permittivity and Born charges by perturbation theory in VASP, 2 runs (20 atoms): 1,120 to 1,710 s each on 16 vCPUs (AMD EPYC, Intel Xeon).", "r²SCAN+rVV10 forces on displaced atoms in VASP, 4 runs (20 atoms): 616 to 859 s each on 16 vCPUs (AMD EPYC, Intel Xeon).", "LDA relaxation in VASP, 2 runs (20 atoms): 174 to 854 s each on 16 vCPUs (AMD EPYC, Intel Xeon).", "LDA forces on displaced atoms in VASP, 2 runs (20 atoms): 547 to 1,448 s each on 16 vCPUs (AMD EPYC).", "PBEsol levels on a fine mesh in VASP, 2 runs (20 atoms): 129 to 291 s each on 16 vCPUs (AMD EPYC, Intel Xeon)."]}